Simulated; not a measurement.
{"property": "wetting of a surface by a metal: the energies of its first pseudomorphic layers", "metal": "Pd", "substrate": "bare θ-TaN(0001), ending in Ta", "series": ["Whole layers on bare θ-TaN(0001), ending in Ta, by the metal", "Whole layers of Pd, by the substrate"], "slab": "The slab was cut from the bulk crystal, with 7 atomic layers, and Ta outermost on both sides. The lowest 3 are held at the bulk's places. Its cell has 7 atoms. θ-TaN has the structure of WC, and isn't the usual hexagonal phase, ε. Barrier films are mostly cubic or amorphous.", "method": "Plane-wave PAW DFT, with a dipole correction, a 16×16 k-mesh and 0.15 eV of Gaussian smearing, from which the energies are extrapolated to none. r²SCAN+rVV10 (cutoff 510 eV) chose the structures. PBEsol (510 eV), rev-vdW-DF2 (510 eV) and RPBE (510 eV) relaxed those again wherever they give a value, with no wider search. All are on r²SCAN+rVV10's lattice. In the DFT code each final energy had a search for lower electronic states with collinear spins, which doesn't try every magnetic order. There is no spin–orbit, zero-point or thermal term, and no vibrations were calculated. The free atom is in each method's lowest state, which needn't be the real atom's.", "search": "Each layer has one atom in the face's smallest cell. It was relaxed from several symmetric places on each of the lowest stacks so far. Each method then relaxed the best again from a shifted start with no symmetry, while the other places may be saddles. The face's smallest cell allows nothing with a longer period, such as a slightly denser or looser layer, a dislocation, a ripple, or an alloy or antiferromagnetic order within a layer, any of which could lie lower. The clean face is unreconstructed too, which favours wetting where the real one reconstructs.", "definitions": "A layer's energy is the best stack's with it less the best without it, for each atom, over the unstrained bulk metal. If the first is negative, a whole layer is lower than large islands on this bare surface, so the metal wets it in equilibrium. If it's positive, this pseudomorphic layer alone doesn't wet.", "known_errors": "This method missed our own mark against measurements. In r²SCAN+rVV10 the first layer's sign gave the observed growth in 29 of 35 pairs, and wrongly said 'wets' in 1 and 'does not wet' in 5, while guessing that metals alone are wetted gets 29. Most of the latter misses are cobalt's. Real growth needn't be in equilibrium, and no nitride or carbide was among those pairs. On twelve of their own faces, metals' layers, which should be zero, were within 0.04 eV of it (about 1% of their cohesive energies). The smallest cell can hold a layer that isn't stable. ", "doubts": ["Bulk Pd is magnetic in r²SCAN+rVV10 and RPBE, which the real metal isn't.", "Some of these results are doubtful; see the notes after them."], "layers'_energies_over_the_bulk_metal_eV": {"layer 1": {"r²SCAN+rVV10": -1.24, "PBEsol": -1.26, "rev-vdW-DF2": -1.25, "RPBE": -1.27}, "layer 2": {"r²SCAN+rVV10": 0.12, "PBEsol": 0.14, "rev-vdW-DF2": 0.06, "RPBE": 0.0}, "layer 3": {"r²SCAN+rVV10": 0.22, "PBEsol": 0.24, "rev-vdW-DF2": 0.19, "RPBE": 0.14}}, "agreement_on_the_sign": {"layer 1": "all 4 methods agree", "layer 2": "too close to tell, as a value is within 0.04 eV of zero", "layer 3": "all 4 methods agree"}, "first_layer's_change_of_the_surface_energy_J_per_m2": {"r²SCAN+rVV10": -2.68, "PBEsol": -2.71, "rev-vdW-DF2": -2.7, "RPBE": -2.73}, "first_layer's_binding_against_free_atoms_eV": {"r²SCAN+rVV10": 5.68, "PBEsol": 5.7, "rev-vdW-DF2": 5.28, "RPBE": 4.36}, "free_atom's_unpaired_electrons": {"r²SCAN+rVV10": 0.0, "PBEsol": 0.0, "rev-vdW-DF2": 0.0, "RPBE": 0.0}, "bulk_metal_cohesive_energy_eV": {"r²SCAN+rVV10": 4.44, "PBEsol": 4.44, "rev-vdW-DF2": 4.02, "RPBE": 3.09}, "in_r²SCAN+rVV10": {"surface_cell_ang": [[2.537, -1.465], [0.0, 2.93]], "bulk_metal": "fcc, with a = 3.890 Å", "principal_strains_of_the_layers_percent": {"against its own fcc (111)": [6.5, 6.5]}, "clean_slab": {"work_function_eV": 5.23}, "with 1 layer": {"neighbours_beneath_from_the_first_layer_up": ["3 Ta at 2.68 Å, and straight above N at a depth of 3.55 Å"], "top_layer's_other_places_over_this_one_eV": {"3 Ta at 2.72 Å": 0.2, "1 Ta at 2.40 Å, and straight above Ta at a depth of 2.40 Å": 0.72}, "bader_charges_from_the_first_layer_up_e": [-0.53], "Hirshfeld_moments_from_the_first_layer_up_muB": [0.0], "top_layer's_d_band_centre_within_-10_to_8_eV_of_the_Fermi_level_eV": -2.83, "work_function_eV": 3.71, "atoms_ang": ["Ta 0.000 0.000 2.000", "N 0.846 1.465 3.440", "Ta 0.000 0.000 4.880", "N 0.846 1.465 6.324", "Ta 0.000 0.000 7.766", "N 0.846 1.465 9.190", "Ta 0.000 0.000 10.658", "Pd 0.846 -1.465 12.740"]}, "with 2 layers": {"neighbours_beneath_from_the_first_layer_up": ["3 Ta at 2.70 Å, and straight above N at a depth of 3.58 Å", "3 Pd at 2.79 Å, and straight above Ta at a depth of 4.32 Å"], "bader_charges_from_the_first_layer_up_e": [-0.41, -0.11], "Hirshfeld_moments_from_the_first_layer_up_muB": [0.0, 0.0], "top_layer's_d_band_centre_within_-10_to_8_eV_of_the_Fermi_level_eV": -1.42, "work_function_eV": 5.39, "atoms_ang": ["Ta 0.000 0.000 2.000", "N 0.846 1.465 3.440", "Ta 0.000 0.000 4.880", "N 0.846 1.465 6.317", "Ta 0.000 0.000 7.768", "N 0.846 1.465 9.178", "Ta 0.000 0.000 10.653", "Pd 0.846 -1.465 12.760", "Pd 2.538 -4.395 14.976"]}, "with 3 layers": {"neighbours_beneath_from_the_first_layer_up": ["3 Ta at 2.71 Å, and straight above N at a depth of 3.59 Å", "3 Pd at 2.78 Å, and straight above Ta at a depth of 4.33 Å", "3 Pd at 2.73 Å"], "bader_charges_from_the_first_layer_up_e": [-0.45, -0.03, -0.04], "Hirshfeld_moments_from_the_first_layer_up_muB": [0.01, 0.18, 0.3], "top_layer's_d_band_centre_within_-10_to_8_eV_of_the_Fermi_level_eV": -1.53, "work_function_eV": 5.15, "atoms_ang": ["Ta 0.000 0.000 2.000", "N 0.846 1.465 3.440", "Ta 0.000 0.000 4.880", "N 0.846 1.465 6.319", "Ta 0.000 0.000 7.768", "N 0.846 1.465 9.181", "Ta 0.000 0.000 10.653", "Pd 0.846 -1.465 12.775", "Pd 2.538 -4.395 14.986", "Pd 4.229 -7.325 17.126"]}}, "notes_on_the_results": {"doubts": ["The clean slab is magnetic in r²SCAN+rVV10, which may be an artefact, and the energies there include whatever of that magnetism the metal quenches."]}, "run_times": ["r²SCAN+rVV10 relaxation of a clean slab (7 atoms): 147 s on 16 vCPUs (AMD EPYC).", "r²SCAN+rVV10 relaxation of whole layers, with the search for lower states, in the DFT code, 28 runs (8 to 10 atoms): 132 to 3,224 s each on 8 vCPUs (AMD EPYC, Intel Xeon).", "r²SCAN+rVV10 relaxation of whole layers from a shifted start, with no symmetry, in the DFT code, 3 runs (8 to 10 atoms): 108 to 299 s each on 8 vCPUs (AMD EPYC).", "PBEsol relaxation of a clean slab (7 atoms): 6 s on 16 vCPUs (AMD EPYC).", "PBEsol relaxation of whole layers, with the search for lower states, in the DFT code, 3 runs (8 to 10 atoms): 42 to 185 s each on 8 vCPUs (AMD EPYC).", "PBEsol relaxation of whole layers from a shifted start, with no symmetry, in the DFT code, 3 runs (8 to 10 atoms): 41 to 48 s each on 8 vCPUs (AMD EPYC).", "rev-vdW-DF2 relaxation of a clean slab (7 atoms): 6 s on 16 vCPUs (AMD EPYC).", "rev-vdW-DF2 relaxation of whole layers, with the search for lower states, in the DFT code, 3 runs (8 to 10 atoms): 61 to 171 s each on 8 vCPUs (AMD EPYC).", "rev-vdW-DF2 relaxation of whole layers from a shifted start, with no symmetry, in the DFT code, 3 runs (8 to 10 atoms): 46 to 48 s each on 8 vCPUs (AMD EPYC).", "RPBE relaxation of a clean slab (7 atoms): 6 s on 16 vCPUs (AMD EPYC).", "RPBE relaxation of whole layers, with the search for lower states, in the DFT code, 3 runs (8 to 10 atoms): 44 to 230 s each on 8 vCPUs (AMD EPYC).", "RPBE relaxation of whole layers from a shifted start, with no symmetry, in the DFT code, 3 runs (8 to 10 atoms): 37 to 40 s each on 8 vCPUs (AMD EPYC).", "r²SCAN+rVV10 single point of a clean slab, with the search for lower states, in the DFT code (7 atoms): 146 s on 16 vCPUs (AMD EPYC).", "r²SCAN+rVV10 states of a free atom in the DFT code (1 atoms): 108 s on 8 vCPUs (AMD EPYC).", "r²SCAN+rVV10 relaxation of a bulk metal in the DFT code (1 atoms): 13 s on 8 vCPUs (AMD EPYC).", "PBEsol single point of a clean slab, with the search for lower states, in the DFT code (7 atoms): 39 s on 16 vCPUs (AMD EPYC).", "PBEsol states of a free atom in the DFT code (1 atoms): 21 s on 8 vCPUs (AMD EPYC).", "PBEsol relaxation of a bulk metal in the DFT code (1 atoms): 9 s on 8 vCPUs (AMD EPYC).", "rev-vdW-DF2 single point of a clean slab, with the search for lower states, in the DFT code (7 atoms): 39 s on 16 vCPUs (AMD EPYC).", "rev-vdW-DF2 states of a free atom in the DFT code (1 atoms): 38 s on 8 vCPUs (AMD EPYC).", "rev-vdW-DF2 relaxation of a bulk metal in the DFT code (1 atoms): 10 s on 8 vCPUs (AMD EPYC).", "RPBE single point of a clean slab, with the search for lower states, in the DFT code (7 atoms): 40 s on 16 vCPUs (AMD EPYC).", "RPBE states of a free atom in the DFT code (1 atoms): 17 s on 8 vCPUs (AMD EPYC).", "RPBE relaxation of a bulk metal in the DFT code (1 atoms): 14 s on 8 vCPUs (AMD EPYC)."]}